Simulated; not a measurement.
{"formula": "ZrRhAu2", "space_group": "P4/nmm", "property": "orbital make-up of the electronic states", "method": {"name": "r²SCAN, with Löwdin's projections of the states", "program": "our DFT code", "known_error": "In our tests on 61 crystals, our DFT code and VASP agreed within 0.05 eV on a centre and 1 point on a share nine times in ten, but another choice of orbitals often changes a share by 10 to 60% of itself, and typically moves a centre by 0.1 eV, or by 0.3 for an early metal's d and 0.7 for a metal's p."}, "notes": ["Our DFT code projects the states on free atoms' orbitals, made orthogonal by Löwdin's method, and our own script averages over energy, so counts and shares are approximate.", "A shell's centre is the mean energy of the middle 80% of its filled states, over all its element's atoms, and its marks are the means around their 10% and 90% points. Its count includes its share of the bonds, so a formally empty shell has one too.", "Energies are from the Fermi level, and states are counted down to −12 eV, or −17 for Zr 4d. A shell may have gaps between its marks, so its centre is a mean and needn't be a level. Weight in a distant band can pull a mark far out, and the centre too.", "Densities of states are of both spins, and are converged to about 5%, except beside narrow peaks and in dips. Those at the Fermi level are averaged over about 0.1 eV, so beside a steep edge they take in its tail.", "The rest of the states lies in shells that aren't named, such as most elements' outer s, or in no orbital, as between the atoms. Most metals' empty p shells aren't projected on, so their neighbours' counts and shares take in part of that weight.", "These states are calculated without spin–orbit coupling, which would split Au 5d."], "values": {"filled_shells": {"Zr 4d": {"electrons_per_atom": 3.0, "centre_eV": -2.95, "lower_mark_eV": -6.2, "upper_mark_eV": -0.5}, "Rh 4d": {"electrons_per_atom": 8.3, "centre_eV": -2.52, "lower_mark_eV": -4.9, "upper_mark_eV": -1.2}, "Au 5d": {"electrons_per_atom": 9.6, "centre_eV": -4.91, "lower_mark_eV": -6.4, "upper_mark_eV": -2.8}}, "states_at_the_fermi_level_per_eV_per_atom": 0.54, "mean_states_per_eV_per_atom_in_ranges_from_the_fermi_level": {"−1.5 to 0 eV": 0.64, "−0.3 to 0 eV": 0.53, "0 to 0.3 eV": 0.5, "0 to 1.5 eV": 0.45}, "shares_at_the_fermi_level_percent": {"Zr 4d": 42, "Rh 4d": 18, "Au 5d": 9, "the rest": 31}, "states_at_the_fermi_level_per_eV_per_atom_of_its_element": {"Zr 4d": 0.9, "Rh 4d": 0.38, "Au 5d": 0.1}}, "structure": {"origin_choice": 2, "cell": {"a": 4.173, "c": 7.941}, "sites": [["Zr", "2c", 0.25, 0.25, 0.2224], ["Rh", "2a", 0.75, 0.25, 0], ["Au", "2b", 0.75, 0.25, 0.5], ["Au", "2c", 0.25, 0.25, 0.7586]], "relaxed_in": "r²SCAN", "starting_structure": "a guess, made by putting other elements into another crystal's structure, and relaxing or resizing it with learned potentials"}, "ground_state": {"method": "r²SCAN", "program": "our DFT code", "energy_above_hull_meV_per_atom": 2, "magnetic_order": "none"}, "notes_on_the_results": {"notes": ["Within 1.5 eV of the Fermi level the density of states, per eV and atom and averaged over about 0.1 eV, is highest (1.36) at −1.35 eV. It stays above half of that from −2.88 to −1.02 eV, which reaches beyond those 1.5 eV. Within 1.5 eV of the Fermi level it is lowest (0.24) at +0.55 eV."]}, "run_times": {"this_property": ["Our DFT code, r²SCAN single point with density of states (8 atoms, 405 k-points, 2,304-point k-mesh for the density of states): 16 s on 16 vCPUs (AMD EPYC)."]}}